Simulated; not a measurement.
{"series": "The 180° wall on (010), with the tetragonal pattern reversed and the polar layers in register, which is locally Pbca, moving so that the threefold oxygens pass through the cations' plane, into the next tetrahedron along c, in Hf₀.₅Zr₀.₅O₂ (ordered, in planes that alternate along c), with Al in place of Hf, with a charge of −1, at (0, 0, 0) of the non-polar parent's cell", "what_changes": "the biaxial strain", "about": "These values are gathered from the members' own records, and the series may have further members that aren't given here. A pair of members is compared in the methods that have both. The methods disagree on it if two put it in opposite orders, each by more than any stated margin, and it's otherwise too close to tell if one is within that margin. Signs are counted likewise. A percentage is null where the mean size is within the margin. Agreement between methods doesn't show that they're right.", "quantities": [{"quantity": "the defect's binding energy to the wall, in eV", "methods_and_checks": ["Plane-wave PAW DFT at 0 K in the DFT code. The structures are r²SCAN+rVV10's, and the other methods are single points on those, scaled to their own lattices. No measured binding energy was found. In cells of 1.5 to 2.25 times the area, those of 54 cases in wurtzites changed on average by 7% of their mean size (one more took another form), three in PbTiO₃ by 27% and nine in HfO₂ by 23%."], "members": [{"member": "0%", "r²SCAN": 0.003, "LDA": 0.011, "HSE06": 0.002}, {"member": "+1%"}]}, {"quantity": "the barrier of the step through the defect, as the mean of its two directions, less the clean wall's, in eV", "methods_and_checks": ["Plane-wave PAW DFT at 0 K in the DFT code. The structures are r²SCAN+rVV10's, and the other methods are single points on those, scaled to their own lattices. These barriers are for a periodic cell, and none has been checked against a measurement. In AlN eight defects' effects on one changed by 100% of their mean size, on average, in a cell of twice the area."], "members": [{"member": "0%", "r²SCAN+rVV10": -0.023, "r²SCAN": -0.028, "PBEsol": -0.045, "LDA": -0.07, "HSE06": -0.047}, {"member": "+1%", "r²SCAN+rVV10": -0.005, "PBEsol": -0.019, "LDA": -0.056, "HSE06": -0.016}]}, {"quantity": "the highest climb to pass the defect, in the harder direction, less the clean wall's barrier, in eV", "methods_and_checks": ["Plane-wave PAW DFT at 0 K in the DFT code. The structures are r²SCAN+rVV10's, and the other methods are single points on those, scaled to their own lattices. These barriers are for a periodic cell, and none has been checked against a measurement. In AlN eight defects' effects on one changed by 100% of their mean size, on average, in a cell of twice the area."], "members": [{"member": "0%", "r²SCAN+rVV10": 0.252, "r²SCAN": 0.271, "PBEsol": 0.214, "LDA": 0.19, "HSE06": 0.283}, {"member": "+1%", "r²SCAN+rVV10": 0.31, "r²SCAN": 0.355, "PBEsol": 0.28, "LDA": 0.235, "HSE06": 0.368}], "agreement": {"margin": 0.02, "all methods": {"on_each_member's_sign": {"agree": 2, "disagree": 0}, "on_each_pair's_order": {"agree": 1, "disagree": 0}}, "r²SCAN against r²SCAN+rVV10": {"on_each_member's_sign": {"agree": 2, "disagree": 0}, "on_each_pair's_order": {"agree": 1, "disagree": 0}, "mean_difference": 0.032, "mean_absolute_difference_as_percent_of_the_mean_size": 11.4, "mean_absolute_difference_in_changes_between_members_as_percent_of_their_mean_size": 44.8}, "PBEsol against r²SCAN+rVV10": {"on_each_member's_sign": {"agree": 2, "disagree": 0}, "on_each_pair's_order": {"agree": 1, "disagree": 0}, "mean_difference": -0.034, "mean_absolute_difference_as_percent_of_the_mean_size": 12.1, "mean_absolute_difference_in_changes_between_members_as_percent_of_their_mean_size": 13.8}, "LDA against r²SCAN+rVV10": {"on_each_member's_sign": {"agree": 2, "disagree": 0}, "on_each_pair's_order": {"agree": 1, "disagree": 0}, "mean_difference": -0.0685, "mean_absolute_difference_as_percent_of_the_mean_size": 24.4, "mean_absolute_difference_in_changes_between_members_as_percent_of_their_mean_size": 22.4}, "HSE06 against r²SCAN+rVV10": {"on_each_member's_sign": {"agree": 2, "disagree": 0}, "on_each_pair's_order": {"agree": 1, "disagree": 0}, "mean_difference": 0.0445, "mean_absolute_difference_as_percent_of_the_mean_size": 15.8, "mean_absolute_difference_in_changes_between_members_as_percent_of_their_mean_size": 46.6}}}]}